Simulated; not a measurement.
{"series": "Adsorption of oxidants on fluorinated monoclinic HfO₂(001), with 7.6 bridging F per nm²", "what_changes": "the oxidant", "about": "These values are gathered from the members' own records, and the series may have further members that aren't given here. A pair of members is compared in the methods that have both. The methods disagree on it if two put it in opposite orders, each by more than any stated margin, and it's otherwise too close to tell if one is within that margin. Signs are counted likewise. A percentage is null where the mean size is within the margin. Agreement between methods doesn't show that they're right.", "quantities": [{"quantity": "adsorption energy, in eV", "methods_and_checks": ["Plane-wave PAW DFT, with one adsorbate in a periodic slab's cell. A learned potential proposed the poses, r²SCAN+rVV10 relaxed the best, and the other functionals took its lowest structure, which they relaxed again on metals and left as it was elsewhere, so another form may be lower in them. Each value is for the lowest structure found in which the adsorbate stays whole, counted from the clean slab and the free adsorbate, and is negative for binding. A member that reacted in every start, or in effect in its lowest structure, is missing. Reactions weren't searched for and no barrier was calculated, so a member with no remark on a lower product may be only metastable too. Members can also differ in their cell, as each one's coverage shows, and unlike surfaces in their slab's thickness and in how fully they're ended."], "members": [{"member": "H2O", "note": "0.9 per nm²; O bonded to the surface's Hf at 2.26 Å, hydrogen-bonded; counted from a metastable form of the clean slab; its class is unchecked against measurements", "r²SCAN+rVV10": -1.36, "rev-vdW-DF2": -1.19, "RPBE-D3": -1.02, "HSE06-D3": -1.24, "ωB97M-V": -1.35}, {"member": "H2O2", "note": "0.9 per nm²; O bonded to the surface's Hf at 2.35 Å, hydrogen-bonded; counted from a metastable form of the clean slab; its class is unchecked against measurements", "r²SCAN+rVV10": -1.55, "rev-vdW-DF2": -1.29, "RPBE-D3": -1.04, "HSE06-D3": -1.29, "ωB97M-V": -1.49}, {"member": "O2", "note": "0.9 per nm²; O bonded to the surface's Hf at 2.65 Å; counted from a metastable form of the clean slab; its class is unchecked against measurements", "r²SCAN+rVV10": -0.29, "rev-vdW-DF2": -0.19, "RPBE-D3": -0.07, "HSE06-D3": -0.17, "ωB97M-V": -0.26}, {"member": "O3", "note": "0.9 per nm²; O bonded to the surface's Hf at 2.40 Å; counted from a metastable form of the clean slab; its class is unchecked against measurements", "r²SCAN+rVV10": -0.79, "rev-vdW-DF2": -0.6, "RPBE-D3": -0.32, "HSE06-D3": -0.46, "ωB97M-V": -0.57}, {"member": "N2O", "note": "0.9 per nm²; O bonded to the surface's Hf at 2.46 Å; counted from a metastable form of the clean slab; its class is unchecked against measurements", "r²SCAN+rVV10": -0.59, "rev-vdW-DF2": -0.43, "RPBE-D3": -0.3, "HSE06-D3": -0.52, "ωB97M-V": -0.66}, {"member": "CO2", "note": "0.9 per nm²; O bonded to the surface's Hf at 2.43 Å; counted from a metastable form of the clean slab; its class is unchecked against measurements", "r²SCAN+rVV10": -0.61, "rev-vdW-DF2": -0.45, "RPBE-D3": -0.3, "HSE06-D3": -0.52, "ωB97M-V": -0.63}], "agreement": {"margin": 0.05, "all methods": {"on_each_member's_sign": {"agree": 6, "disagree": 0}, "on_each_pair's_order": {"agree": 11, "disagree": 2, "too_close_to_tell": 2}}, "rev-vdW-DF2 against r²SCAN+rVV10": {"on_each_member's_sign": {"agree": 6, "disagree": 0}, "on_each_pair's_order": {"agree": 14, "disagree": 0, "too_close_to_tell": 1}, "mean_difference": 0.173, "mean_absolute_difference_as_percent_of_the_mean_size": 20.0, "mean_absolute_difference_in_changes_between_members_as_percent_of_their_mean_size": 10.2}, "RPBE-D3 against r²SCAN+rVV10": {"on_each_member's_sign": {"agree": 6, "disagree": 0}, "on_each_pair's_order": {"agree": 11, "disagree": 0, "too_close_to_tell": 4}, "mean_difference": 0.357, "mean_absolute_difference_as_percent_of_the_mean_size": 41.2, "mean_absolute_difference_in_changes_between_members_as_percent_of_their_mean_size": 23.0}, "HSE06-D3 against r²SCAN+rVV10": {"on_each_member's_sign": {"agree": 6, "disagree": 0}, "on_each_pair's_order": {"agree": 11, "disagree": 2, "too_close_to_tell": 2}, "mean_difference": 0.165, "mean_absolute_difference_as_percent_of_the_mean_size": 19.1, "mean_absolute_difference_in_changes_between_members_as_percent_of_their_mean_size": 20.6}, "ωB97M-V against r²SCAN+rVV10": {"on_each_member's_sign": {"agree": 6, "disagree": 0}, "on_each_pair's_order": {"agree": 12, "disagree": 2, "too_close_to_tell": 1}, "mean_difference": 0.0383, "mean_absolute_difference_as_percent_of_the_mean_size": 7.9, "mean_absolute_difference_in_changes_between_members_as_percent_of_their_mean_size": 19.5}}}]}